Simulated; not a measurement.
{"material": "C2/c GdNbO₄(110) on Pmc2₁ AlGaN₂(010) [wurtzite (10-10)]", "family": "junctions of semiconductors and insulators", "design": {"substrate": "AlGaN2", "film": "GdNbO4", "fit": 1}, "method": "One abrupt interface between two stoichiometric slabs in vacuum, at 0 K, with the film strained to the substrate. Indices are on the axes of each space group's standard setting. Each crystal was relaxed beforehand in r²SCAN+rVV10 in VASP. The learned potential PET-MAD ranked its faces and endings, and with D3 chose the arrangement, and but for magnetic metals and some other magnets set the film's thinning and inner displacements and each slab's far face, which DFT holds as they are. r²SCAN+rVV10 in our DFT code (PAW, 480 eV, dipole correction) relaxed up to 6 Å on each side of the interface, and the same atoms of each slab alone, for up to three pairs of endings. The values are those of the pair with the highest work of separation less the cost of its two cuts, which is the potential's less what the bare slabs gain in DFT. Band edges are those of the unstrained bulk crystals in HSE06, plus any spin–orbit shift from r²SCAN in VASP, lined up by the atoms' potentials in each slab's middle, and followed to the interface along any field there.", "check_against_measurements": {"summary": "The valence offsets were compared with published measurements on 103 pairs, whatever face was measured, and the conduction offsets on 40, many of them derived from measured gaps. They were 0.91 and 0.93 eV off (root mean square). Half of the valence offsets were within 0.38 eV, but 19 missed by over 1 eV, and the worst by 3.9 eV. Sorted afterwards, those with a face that is said to be made neutral by a partly filled plane, or with a warning of a field, did no better than predicting no change, and those with a gap of over 6 eV were about 1.2 eV off. The work and the dipole are unchecked. About a fifth of the library was added after this comparison: most of its magnets, ordered alloys and semimetals, every crystal of over 24 atoms, and those with Pr, Nd or a noble gas.", "properties": {"valence offset": {"bar": "missed, with a mean error in a change of 0.92 eV, against a bar of 0.35 and 1.76 for predicting no change", "least_change_taken_as_resolved": "0.95 eV"}, "conduction offset": {"bar": "missed, with a mean error in a change of 0.70 eV, against a bar of 0.35 and 1.42 for predicting no change", "least_change_taken_as_resolved": "0.95 eV"}}}, "known_limit": "Where our DFT code holds a lanthanide's 4f shell in the core, it uses pslibrary's PAW files with an added f projector. That projector was set by agreement with VASP, so a repeat in VASP isn't wholly independent.", "warnings": ["Under this face, AlGaN₂'s ordered cell has planes with unlike shares of Ga and Al, where a random alloy's are alike. So its bare levels and the values belong to this ordering and ending, and needn't be the alloy's.", "The 4f electrons of Gd are held in the core, as for a trivalent atom, by pslibrary's PAW files with an added f projector that was set by agreement with VASP.", "AlGaN₂ is a small ordered cell, which stands for a crystal whose mixed atoms are usually disordered. Its gap and band edges may differ from a random one's by a few tenths of an eV.", "Nothing tests how far the two crystals would react in time, or whether this interface could be grown. Other faces, endings or oxygen contents can give very different values."], "substrate": {"formula": "AlGaN2", "space_group": "Pmc2_1", "lattice_lengths_A": [3.141, 5.435, 5.088], "face": "(010)", "cells_in_the_ending": 1, "outer_planes_before_relaxing": "GaN, AlN at 0.9 Å, AlN at 2.7 Å", "on_the_relaxed_bare_face": "each element's outermost atom lies at a depth of 0.0 Å for N, 0.2 Å for Ga and 0.8 Å for Al", "hse06_gap_eV": 4.39, "r2scan_rvv10_gap_without_spin_orbit_coupling_eV": 3.55, "spin_orbit_coupling_included": true, "bare_ionisation_energy_eV": 6.84, "bare_electron_affinity_eV": 2.45}, "film": {"formula": "GdNbO4", "space_group": "C2/c", "lattice_lengths_A": [7.089, 11.015, 5.095], "face": "(110)", "cells_in_the_ending": 1, "outer_planes_before_relaxing": "GdO, O at 0.5 Å, O at 0.8 Å, NbO at 1.4 Å", "on_the_relaxed_bare_face": "each element's outermost atom lies at a depth of 0.0 Å for O, 0.4 Å for Gd and 1.3 Å for Nb", "note": "The lattice lengths are the unstrained crystal's, and the bare levels the strained film's.", "hse06_gap_eV": 5.19, "r2scan_rvv10_gap_without_spin_orbit_coupling_eV": 4.12, "spin_orbit_coupling_included": true, "bare_ionisation_energy_eV": 6.3, "bare_electron_affinity_eV": 1.12}, "fit": "2 cells of GdNbO₄(110) on 4 of AlGaN₂(010), with [001] along [001], in 63.9 Å² and 224 atoms; the film is strained by +3.5% and −0.9% in the plane and −0.8% along its normal", "values": {"valence_offset_eV": -1.34, "conduction_offset_eV": -0.55, "work_of_separation_J_per_m2": 1.47, "shortest_distance_across_A": 1.89, "interface_dipole_eV": -1.88, "alignment": "staggered (type II), with the lower conduction edge in GdNbO₄ and the higher valence edge in AlGaN₂"}, "standard_errors": {}, "definitions": {"valence_offset_eV": "The film's valence edge less the substrate's.", "conduction_offset_eV": "The film's conduction edge less the substrate's.", "work_of_separation_J_per_m2": "The energy to part the interface into two relaxed slabs, with the film still strained.", "shortest_distance_across_A": "The shortest distance between an atom of the substrate and one of the film.", "interface_dipole_eV": "How far joining raises the film's levels against the substrate's, from where a common vacuum level puts them."}, "search": ["the learned potential PET-MAD, with D3's dispersion, relaxed 32 placings, and has a work of separation of 1.46 J/m² for this one", "AlGaN₂ ends, before relaxing and in one cell of its face, in GaN, AlN at 0.9 Å, AlN at 2.7 Å", "GdNbO₄ ends, before relaxing and in one cell of its face, in GdO, O at 0.5 Å, O at 0.8 Å, NbO at 1.4 Å", "AlGaN₂'s indices are on its ordered cell's axes, and its (010) is the (10-10) face of its parent wurtzite", "the potential has no spin, and was given Y in place of Gd"], "other_endings": [], "bonding": "shortest distance across 1.89 Å (O–Ga, the film's atom first); contacts within 1.17 times their covalent radii and 0.7 Å of both atoms' shortest: O–Ga 6.3 per nm² at 1.89–2.04 Å, Gd–N 7.8 per nm² at 2.44–2.85 Å, Gd–Al 3.1 per nm² at 2.93–2.95 Å", "structure": {"cell_A": [[0.0, 5.088, 0.0], [-12.566, 0.0, 0.0], [0.0, 0.0, 53.76]], "symbols": "Ga N Al N N Al N Ga Ga N Al N N Al N Ga Ga N Al N N Al N Ga Ga N Al N N Al N Ga Ga N Al N N Al N Ga Ga N Al N N Al N Ga Ga N Al N N Al N Ga Ga N Al N N Al N Ga Ga N Al N N Al N Ga Ga N Al N N Al N Ga Ga N Al N N Al N Ga Ga N Al N N Al N Ga Ga N Al N N Al N Ga Ga N Al N N Al N Ga Ga N Al N N Al N Ga Ga N Al N N Al N Ga Gd O O O Nb O O Nb O O O Gd Gd O O O Nb O O Nb O O O Gd Gd O O O Nb O O Nb O O O Gd Gd O O O Nb O O Nb O O O Gd Gd O O O Nb O O Nb O O O Gd Gd O O O Nb O O Nb O O O Gd Gd O O O Nb O O Nb O O O Gd Gd O O O Nb O O Nb O O O Gd", "substrate_atoms": 128, "positions_from_the_learned_potential_A": [[-9.42, 0.17, 7.44], [-9.42, 1.96, 7.23], [-7.85, 2.53, 7.99], [-7.85, 4.42, 8.1], [-7.85, 1.89, 9.83], [-7.85, 0.01, 9.92], [-9.42, 4.5, 10.74], [-9.42, 2.53, 10.76], [-9.42, 0.0, 12.6], [-9.42, 1.96, 12.63], [-7.85, 2.54, 13.5], [-7.85, 4.43, 13.54], [-7.85, 1.89, 15.27], [-7.85, 0.0, 15.3], [-9.42, 4.51, 16.17], [-9.42, 2.55, 16.2], [-9.42, 0.0, 18.03], [-9.42, 1.96, 18.06], [-7.85, 2.54, 18.93], [-7.85, 4.43, 18.97], [-7.85, 1.89, 20.7], [-7.85, 0.0, 20.74], [-9.42, 4.51, 21.61], [-9.42, 2.55, 21.64], [-9.45, 0.01, 23.47], [-9.42, 1.97, 23.52], [-7.84, 2.56, 24.4], [-7.88, 4.45, 24.39], [-7.83, 1.96, 26.28], [-7.88, 0.02, 26.14], [-9.43, 4.66, 27.15], [-9.48, 2.75, 26.93], [-6.28, 0.17, 7.44], [-6.28, 1.96, 7.23], [-4.71, 2.53, 7.99], [-4.71, 4.42, 8.1], [-4.71, 1.89, 9.83], [-4.71, 0.01, 9.92], [-6.28, 4.5, 10.74], [-6.28, 2.53, 10.76], [-6.28, 0.0, 12.6], [-6.28, 1.96, 12.63], [-4.71, 2.54, 13.5], [-4.71, 4.43, 13.54], [-4.71, 1.89, 15.27], [-4.71, 0.0, 15.3], [-6.28, 4.51, 16.17], [-6.28, 2.55, 16.2], [-6.28, 0.0, 18.03], [-6.28, 1.96, 18.06], [-4.71, 2.54, 18.93], [-4.71, 4.43, 18.97], [-4.71, 1.89, 20.7], [-4.71, 0.0, 20.74], [-6.28, 4.51, 21.61], [-6.28, 2.55, 21.64], [-6.27, 5.09, 23.48], [-6.29, 1.97, 23.51], [-4.7, 2.55, 24.35], [-4.71, 4.44, 24.42], [-4.7, 1.88, 26.1], [-4.68, 5.08, 26.26], [-6.33, 4.63, 26.99], [-6.14, 2.78, 27.0], [-3.14, 0.17, 7.44], [-3.14, 1.96, 7.23], [-1.57, 2.53, 7.99], [-1.57, 4.42, 8.1], [-1.57, 1.89, 9.83], [-1.57, 0.01, 9.92], [-3.14, 4.5, 10.74], [-3.14, 2.53, 10.76], [-3.14, 0.0, 12.6], [-3.14, 1.96, 12.63], [-1.57, 2.54, 13.5], [-1.57, 4.43, 13.54], [-1.57, 1.89, 15.27], [-1.57, 0.0, 15.3], [-3.14, 4.51, 16.17], [-3.14, 2.55, 16.2], [-3.14, 0.0, 18.03], [-3.14, 1.96, 18.06], [-1.57, 2.54, 18.93], [-1.57, 4.43, 18.97], [-1.57, 1.89, 20.7], [-1.57, 0.0, 20.74], [-3.14, 4.51, 21.61], [-3.14, 2.55, 21.64], [-3.17, 5.08, 23.45], [-3.14, 1.95, 23.48], [-1.56, 2.52, 24.32], [-1.57, 4.4, 24.28], [-1.52, 1.81, 26.09], [-1.58, 5.01, 26.02], [-3.05, 4.36, 26.99], [-3.1, 2.47, 26.92], [-0.0, 0.17, 7.44], [-12.57, 1.96, 7.23], [-10.99, 2.53, 7.99], [-10.99, 4.42, 8.1], [-11.0, 1.89, 9.83], [-11.0, 0.01, 9.92], [-0.0, 4.5, 10.74], [-0.0, 2.53, 10.76], [0.0, 0.0, 12.6], [0.0, 1.96, 12.63], [-11.0, 2.54, 13.5], [-11.0, 4.43, 13.54], [-11.0, 1.89, 15.27], [-11.0, 0.0, 15.3], [0.0, 4.51, 16.17], [0.0, 2.55, 16.2], [0.0, 0.0, 18.03], [0.0, 1.96, 18.06], [-11.0, 2.54, 18.93], [-11.0, 4.43, 18.97], [-11.0, 1.89, 20.7], [-11.0, 0.0, 20.74], [0.0, 4.51, 21.61], [0.0, 2.55, 21.64], [-12.54, 5.08, 23.46], [-12.55, 1.95, 23.48], [-11.01, 2.57, 24.37], [-10.99, 4.46, 24.44], [-11.02, 1.93, 26.14], [-11.04, 0.04, 26.27], [-0.09, 4.47, 26.96], [-0.01, 2.57, 27.05], [-2.13, 0.64, 46.06], [-6.64, 1.77, 46.53], [-4.24, 4.97, 45.91], [-3.46, 2.4, 45.71], [-5.74, 0.79, 45.27], [-0.69, 1.93, 44.95], [-2.03, 4.59, 44.27], [-3.48, 3.37, 44.13], [-5.45, 1.91, 43.75], [-4.82, 4.41, 43.24], [-2.8, 2.13, 42.93], [-0.72, 0.91, 42.84], [-4.4, 0.98, 41.7], [-2.37, 4.82, 41.63], [-0.39, 2.52, 41.25], [-5.97, 2.56, 40.95], [-1.76, 3.57, 40.42], [-3.16, 2.35, 40.17], [-4.39, 4.93, 39.7], [-5.78, 3.71, 39.45], [-1.59, 4.71, 38.91], [-0.87, 2.21, 38.62], [-5.2, 2.47, 38.2], [-3.14, 1.2, 38.16], [-0.5, 3.86, 36.97], [-4.72, 0.04, 36.93], [-2.76, 2.85, 36.5], [-2.05, 0.34, 36.21], [-4.13, 3.89, 35.67], [-5.53, 2.67, 35.43], [-0.47, 2.7, 34.95], [-1.87, 1.49, 34.7], [-3.96, 5.04, 34.16], [-3.24, 2.53, 33.88], [-1.27, 0.23, 33.5], [-5.48, 1.5, 33.44], [-2.86, 4.23, 32.27], [-0.79, 2.99, 31.99], [-5.19, 3.17, 31.84], [-4.18, 0.86, 31.47], [-6.82, 3.95, 31.29], [-1.51, 0.55, 30.83], [-3.11, 3.47, 30.17], [-4.22, 1.97, 29.97], [-6.25, 4.87, 29.86], [-5.78, 2.25, 28.85], [-3.1, 1.39, 28.62], [-1.5, 4.55, 28.91], [-8.41, 3.19, 46.06], [-0.36, 4.32, 46.53], [-10.52, 2.42, 45.91], [-9.74, 4.95, 45.71], [-12.02, 3.33, 45.27], [-6.98, 4.48, 44.95], [-8.31, 2.04, 44.27], [-9.77, 0.83, 44.13], [-11.74, 4.46, 43.75], [-11.11, 1.87, 43.24], [-9.08, 4.67, 42.93], [-7.0, 3.45, 42.84], [-10.68, 3.52, 41.7], [-8.65, 2.28, 41.63], [-6.67, 5.07, 41.25], [-12.25, 0.02, 40.95], [-8.05, 1.02, 40.42], [-9.44, 4.9, 40.17], [-10.67, 2.38, 39.7], [-12.06, 1.17, 39.45], [-7.87, 2.17, 38.91], [-7.16, 4.75, 38.62], [-11.48, 5.01, 38.2], [-9.42, 3.74, 38.16], [-6.78, 1.31, 36.97], [-11.0, 2.58, 36.93], [-9.04, 0.3, 36.5], [-8.34, 2.88, 36.21], [-10.42, 1.35, 35.67], [-11.81, 0.13, 35.43], [-6.76, 0.16, 34.95], [-8.15, 4.03, 34.7], [-10.24, 2.49, 34.16], [-9.53, 5.07, 33.88], [-7.55, 2.86, 33.36], [-11.81, 4.06, 33.42], [-9.2, 1.51, 32.27], [-7.18, 0.33, 32.42], [-11.43, 0.74, 32.06], [-10.76, 3.07, 31.31], [-0.05, 1.66, 30.91], [-7.89, 2.5, 30.7], [-8.98, 5.05, 30.4], [-10.34, 3.96, 29.72], [-0.22, 2.49, 29.07], [-11.78, 5.08, 29.52], [-9.71, 2.39, 28.77], [-7.72, 1.05, 28.91]], "relaxed_positions_A": [[-9.42, 0.17, 7.44], [-9.42, 1.96, 7.23], [-7.85, 2.53, 7.99], [-7.85, 4.42, 8.1], [-7.85, 1.89, 9.83], [-7.85, 0.01, 9.92], [-9.42, 4.5, 10.74], [-9.42, 2.53, 10.76], [-9.42, 0.0, 12.6], [-9.42, 1.96, 12.63], [-7.85, 2.54, 13.5], [-7.85, 4.43, 13.54], [-7.85, 1.89, 15.27], [-7.85, 0.0, 15.3], [-9.42, 4.51, 16.17], [-9.42, 2.55, 16.2], [-9.42, 0.0, 18.03], [-9.42, 1.96, 18.06], [-7.85, 2.54, 18.93], [-7.85, 4.43, 18.97], [-7.85, 1.89, 20.7], [-7.85, 0.0, 20.74], [-9.42, 4.51, 21.61], [-9.42, 2.55, 21.64], [-9.44, 0.01, 23.47], [-9.42, 1.97, 23.53], [-7.84, 2.56, 24.4], [-7.88, 4.45, 24.39], [-7.83, 1.95, 26.29], [-7.87, 0.02, 26.14], [-9.42, 4.65, 27.15], [-9.49, 2.74, 26.94], [-6.28, 0.17, 7.44], [-6.28, 1.96, 7.23], [-4.71, 2.53, 7.99], [-4.71, 4.42, 8.1], [-4.71, 1.89, 9.83], [-4.71, 0.01, 9.92], [-6.28, 4.5, 10.74], [-6.28, 2.53, 10.76], [-6.28, 0.0, 12.6], [-6.28, 1.96, 12.63], [-4.71, 2.54, 13.5], [-4.71, 4.43, 13.54], [-4.71, 1.89, 15.27], [-4.71, 0.0, 15.3], [-6.28, 4.51, 16.17], [-6.28, 2.55, 16.2], [-6.28, 0.0, 18.03], [-6.28, 1.96, 18.06], [-4.71, 2.54, 18.93], [-4.71, 4.43, 18.97], [-4.71, 1.89, 20.7], [-4.71, 0.0, 20.74], [-6.28, 4.51, 21.61], [-6.28, 2.55, 21.64], [-6.27, 5.09, 23.48], [-6.29, 1.96, 23.51], [-4.7, 2.55, 24.35], [-4.71, 4.43, 24.42], [-4.7, 1.88, 26.1], [-4.69, 5.07, 26.26], [-6.33, 4.63, 27.01], [-6.14, 2.78, 27.0], [-3.14, 0.17, 7.44], [-3.14, 1.96, 7.23], [-1.57, 2.53, 7.99], [-1.57, 4.42, 8.1], [-1.57, 1.89, 9.83], [-1.57, 0.01, 9.92], [-3.14, 4.5, 10.74], [-3.14, 2.53, 10.76], [-3.14, 0.0, 12.6], [-3.14, 1.96, 12.63], [-1.57, 2.54, 13.5], [-1.57, 4.43, 13.54], [-1.57, 1.89, 15.27], [-1.57, 0.0, 15.3], [-3.14, 4.51, 16.17], [-3.14, 2.55, 16.2], [-3.14, 0.0, 18.03], [-3.14, 1.96, 18.06], [-1.57, 2.54, 18.93], [-1.57, 4.43, 18.97], [-1.57, 1.89, 20.7], [-1.57, 0.0, 20.74], [-3.14, 4.51, 21.61], [-3.14, 2.55, 21.64], [-3.16, 5.08, 23.45], [-3.14, 1.94, 23.48], [-1.56, 2.52, 24.33], [-1.57, 4.4, 24.29], [-1.53, 1.8, 26.1], [-1.57, 5.0, 26.03], [-3.06, 4.35, 26.99], [-3.11, 2.46, 26.94], [-0.0, 0.17, 7.44], [-12.57, 1.96, 7.23], [-10.99, 2.53, 7.99], [-10.99, 4.42, 8.1], [-11.0, 1.89, 9.83], [-11.0, 0.01, 9.92], [-0.0, 4.5, 10.74], [-0.0, 2.53, 10.76], [0.0, 0.0, 12.6], [0.0, 1.96, 12.63], [-11.0, 2.54, 13.5], [-11.0, 4.43, 13.54], [-11.0, 1.89, 15.27], [-11.0, 0.0, 15.3], [0.0, 4.51, 16.17], [0.0, 2.55, 16.2], [0.0, 0.0, 18.03], [0.0, 1.96, 18.06], [-11.0, 2.54, 18.93], [-11.0, 4.43, 18.97], [-11.0, 1.89, 20.7], [-11.0, 0.0, 20.74], [0.0, 4.51, 21.61], [0.0, 2.55, 21.64], [-12.54, 5.08, 23.46], [-12.55, 1.95, 23.48], [-11.01, 2.56, 24.37], [-10.99, 4.45, 24.44], [-11.02, 1.92, 26.14], [-11.03, 0.03, 26.27], [-0.08, 4.46, 26.96], [-0.01, 2.56, 27.06], [-2.14, 0.62, 46.14], [-6.66, 1.74, 46.61], [-4.25, 4.94, 45.99], [-3.47, 2.38, 45.79], [-5.75, 0.76, 45.35], [-0.71, 1.9, 45.04], [-2.04, 4.56, 44.36], [-3.5, 3.34, 44.21], [-5.47, 1.89, 43.83], [-4.84, 4.39, 43.32], [-2.81, 2.1, 43.01], [-0.74, 0.88, 42.93], [-4.41, 0.95, 41.78], [-2.38, 4.79, 41.71], [-0.4, 2.5, 41.33], [-5.98, 2.53, 41.04], [-1.78, 3.54, 40.5], [-3.17, 2.33, 40.25], [-4.4, 4.9, 39.78], [-5.79, 3.68, 39.53], [-1.6, 4.69, 38.99], [-0.89, 2.18, 38.71], [-5.21, 2.44, 38.28], [-3.15, 1.17, 38.24], [-0.51, 3.83, 37.05], [-4.73, 0.01, 37.01], [-2.77, 2.82, 36.59], [-2.07, 0.31, 36.29], [-4.15, 3.86, 35.75], [-5.54, 2.65, 35.51], [-0.49, 2.68, 35.03], [-1.88, 1.46, 34.79], [-3.97, 5.01, 34.25], [-3.26, 2.5, 33.96], [-1.28, 0.22, 33.57], [-5.49, 1.49, 33.48], [-2.88, 4.2, 32.31], [-0.81, 2.98, 32.03], [-5.2, 3.17, 31.88], [-4.18, 0.86, 31.53], [-6.82, 3.96, 31.31], [-1.52, 0.54, 30.89], [-3.14, 3.45, 30.19], [-4.25, 1.95, 30.0], [-6.2, 4.91, 29.91], [-5.78, 2.29, 28.88], [-3.12, 1.38, 28.64], [-1.52, 4.55, 28.93], [-8.43, 3.16, 46.14], [-0.38, 4.29, 46.61], [-10.53, 2.4, 45.99], [-9.75, 4.92, 45.79], [-12.04, 3.31, 45.35], [-6.99, 4.45, 45.04], [-8.33, 2.02, 44.36], [-9.78, 0.8, 44.21], [-11.75, 4.43, 43.83], [-11.12, 1.84, 43.32], [-9.09, 4.64, 43.01], [-7.02, 3.43, 42.93], [-10.69, 3.49, 41.78], [-8.66, 2.25, 41.71], [-6.69, 5.04, 41.33], [-12.26, -0.01, 41.04], [-8.06, 1.0, 40.5], [-9.46, 4.87, 40.25], [-10.68, 2.36, 39.78], [-12.08, 1.14, 39.53], [-7.88, 2.14, 38.99], [-7.17, 4.72, 38.71], [-11.5, 4.99, 38.28], [-9.44, 3.72, 38.24], [-6.79, 1.28, 37.05], [-11.02, 2.55, 37.01], [-9.06, 0.28, 36.59], [-8.35, 2.85, 36.29], [-10.43, 1.32, 35.75], [-11.83, 0.1, 35.51], [-6.77, 0.13, 35.03], [-8.16, 4.01, 34.79], [-10.25, 2.47, 34.25], [-9.54, 5.05, 33.96], [-7.57, 2.85, 33.43], [-11.82, 4.04, 33.46], [-9.22, 1.5, 32.31], [-7.2, 0.3, 32.47], [-11.44, 0.73, 32.09], [-10.76, 3.07, 31.34], [-0.06, 1.66, 30.93], [-7.9, 2.53, 30.72], [-8.96, 5.04, 30.44], [-10.33, 3.95, 29.75], [-0.23, 2.44, 29.09], [-11.77, 5.06, 29.55], [-9.73, 2.39, 28.77], [-7.72, 1.04, 28.9]], "largest_force_eV_per_A": 0.013}, "run_times": ["structure search with the learned potential PET-MAD and D3 (224 atoms): 593 s on 16 vCPUs (AMD EPYC).", "r²SCAN+rVV10 potentials and edges of a bulk crystal in our DFT code (8 atoms): 5 s on 16 vCPUs (AMD EPYC).", "HSE06 band edges of a bulk crystal in our DFT code (8 atoms): 7 s on 16 vCPUs (AMD EPYC).", "r²SCAN+rVV10 potentials and edges of a bulk crystal in our DFT code (12 atoms): 18 s on 16 vCPUs (AMD EPYC).", "HSE06 band edges of a bulk crystal in our DFT code (12 atoms): 48 s on 16 vCPUs (AMD EPYC).", "r²SCAN+rVV10 relaxation of a slab in our DFT code, 3 runs (96 to 224 atoms): 524 to 4,864 s each on 16 vCPUs (Intel Xeon).", "r²SCAN+rVV10 single point of a slab in our DFT code, 2 runs (96 to 224 atoms): 156 to 995 s each on 16 vCPUs (AMD EPYC, Intel Xeon).", "r²SCAN+rVV10 relaxation of a slab in our DFT code (128 atoms): 127 s on 16 vCPUs (AMD EPYC).", "r²SCAN+rVV10 single point of a slab in our DFT code (128 atoms): 48 s on 16 vCPUs (AMD EPYC)."]}